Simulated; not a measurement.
{"material": "P-3m1 Ta₂C(01-11) on I-42d AgGaTe₂(103)", "family": "metals on semiconductors and insulators", "design": {"substrate": "AgGaTe2", "film": "Ta2C", "fit": 1}, "method": "One abrupt interface between two stoichiometric slabs in vacuum, at 0 K, with the film strained to the substrate. Indices are on the axes of each space group's standard setting. Each crystal was relaxed beforehand in r²SCAN+rVV10 in VASP. The learned potential PET-MAD ranked its faces and endings, and with D3 chose the arrangement, and but for magnetic metals and some other magnets set the film's thinning and inner displacements and each slab's far face, which DFT holds as they are. r²SCAN+rVV10 in our DFT code (PAW, 480 eV, dipole correction) relaxed up to 6 Å on each side of the interface, and the same atoms of each slab alone, for up to three pairs of endings. The values are those of the pair with the highest work of separation less the cost of its two cuts, which is the potential's less what the bare slabs gain in DFT. Band edges are those of the unstrained bulk crystals in HSE06, plus any spin–orbit shift from r²SCAN in VASP, lined up by the atoms' potentials in each slab's middle, and followed to the interface along any field there.", "check_against_measurements": {"summary": "The barriers were compared with published measurements on 249 pairs, whatever face was measured and with a pair's two barriers related by its measured gap, and were 0.45 eV off for electrons and 0.53 for holes (root mean square), with the largest misses on wide gaps. Their differences between two substrates under one metal beat predicting none, though for electrons only narrowly without the gaps of over 5 eV, but those between two metals on one substrate didn't: they were 0.44 eV off against 0.38, though 70% of those measured at 0.2 eV or more had the right sign. The works were compared with those of 62 pairs, mostly from liquid drops on ceramics or glass and then raised by 28% (the median by which the solid metals' calculated surface energies exceed their liquids' measured surface tensions), and were 0.76 J/m² too high on average, most of all on nitrides, SiC and diamond, and their differences were worse than predicting none (1.04 against 0.54 J/m²). The dipole is unchecked. Where two metals' barriers were calculated to differ by 0.65 eV or more, the measured difference was typically a third of that, so a ranking of metals is the calculation's, and may not hold in real contacts. The 25 electron barriers that were calculated at 0.6 eV or less, with 1.5 eV or more for holes, were 0.5 eV too low on average. About a fifth of the library was added after this comparison: most of its magnets, ordered alloys and semimetals, every crystal of over 24 atoms, and those with Pr, Nd or a noble gas. Eleven electron barriers with those metals, seven of them Cr's, were then 0.77 eV off, or 0.43 without Cr on BN, which was 2.2 eV too low. Three more were stopped unfinished.", "properties": {"electron barrier": {"bar": "missed, with an error in a change of substrate of 0.63 eV, against a bar of 0.40 and 1.31 for predicting no change", "least_change_taken_as_resolved": "0.65 eV"}, "hole barrier": {"bar": "missed, with an error in a change of substrate of 0.80 eV, against a bar of 0.40 and 1.71 for predicting no change", "least_change_taken_as_resolved": "0.8 eV"}}, "failed": {"a barrier's change between two metals on one substrate": "an error of 0.44 eV, against a bar of 0.40 and 0.38 for predicting no change", "work of separation": "an error in a change of 1.04 J/m², against a bar of 0.45 and 0.54 for predicting no change"}}, "known_limit": "Against measurements of liquid metals on crystals with a gap, this method's works of separation did worse than predicting no change. They are those of ideal, clean faces, and can be many times the measured ones, above all on diamond, SiC and nitrides. Our DFT code often warns that a k-mesh, which is shifted off Γ, lacks the crystal's symmetry. For 107 bulk crystals with that warning, the HSE06 gaps were within 0.1 eV of VASP's. Its effect on the slabs is untested.", "warnings": ["Nothing tests how far the two crystals would react in time, or whether this interface could be grown. Other faces, endings or oxygen contents can give very different values."], "caution": "Some of these results are doubtful; see the notes after them.", "substrate": {"formula": "AgGaTe2", "space_group": "I-42d", "lattice_lengths_A": [6.32, 6.32, 12.068], "face": "(103)", "cells_in_the_ending": 1, "outer_planes_before_relaxing": "Ag, Te at 0.4 Å, Ag at 0.8 Å, Te at 1.2 Å", "on_the_relaxed_bare_face": "each element's outermost atom lies at a depth of 0.0 Å for Te, 0.8 Å for Ag and 2.0 Å for Ga", "hse06_gap_eV": 1.06, "r2scan_rvv10_gap_without_spin_orbit_coupling_eV": 0.77, "spin_orbit_coupling_included": true, "bare_ionisation_energy_eV": 5.29, "bare_electron_affinity_eV": 4.23}, "film": {"formula": "Ta2C", "space_group": "P-3m1", "lattice_lengths_A": [3.103, 3.103, 4.935], "face": "(01-11)", "cells_in_the_ending": 1, "outer_planes_before_relaxing": "TaC, Ta at 0.4 Å, TaC at 2.5 Å, Ta at 2.7 Å", "on_the_relaxed_bare_face": "each element's outermost atom lies at a depth of 0.0 Å for C and 0.1 Å for Ta", "note": "The lattice lengths are the unstrained crystal's, and the bare levels the strained film's.", "bare_work_function_eV": 4.57}, "fit": "4 cells of Ta₂C(01-11) on 1 of AgGaTe₂(103), with [2-1-10] along [010], in 71.0 Å² and 116 atoms; the film is strained by +1.8% and +0.0% in the plane and −0.4% along its normal", "values": {"electron_barrier_eV": 0.29, "hole_barrier_eV": 0.77, "work_of_separation_J_per_m2": 1.8, "shortest_distance_across_A": 2.3, "interface_dipole_eV": 0.04}, "standard_errors": {}, "definitions": {"electron_barrier_eV": "The substrate's conduction edge less the Fermi level.", "hole_barrier_eV": "The Fermi level less the substrate's valence edge.", "work_of_separation_J_per_m2": "The energy to part the interface into two relaxed slabs, with the film still strained.", "shortest_distance_across_A": "The shortest distance between an atom of the substrate and one of the film.", "interface_dipole_eV": "How far joining raises the film's levels against the substrate's, from where a common vacuum level puts them."}, "search": ["the learned potential PET-MAD, with D3's dispersion, relaxed 32 placings of 2 pairs of endings, and has a work of separation of 1.93 J/m² for this one", "AgGaTe₂ ends, before relaxing and in one cell of its face, in Ag, Te at 0.4 Å, Ag at 0.8 Å, Te at 1.2 Å", "Ta₂C ends, before relaxing and in one cell of its face, in TaC, Ta at 0.4 Å, TaC at 2.5 Å, Ta at 2.7 Å"], "other_endings": ["in the same DFT with AgGaTe₂ ending in Te, Ga at 0.5 Å, Te at 0.9 Å, Ga at 1.3 Å, which ranks 0.08 J/m² behind: electron barrier 0.43 eV, hole barrier 0.63 eV, dipole −0.41 eV and work of separation 1.72 J/m², with a bare ionisation energy of 5.61 eV for AgGaTe₂ and C–Ga nearest across (its joined cell's furthest atom, of Ag, moved 1.00 Å)"], "bonding": "shortest distance across 2.30 Å (C–Ag, the film's atom first); contacts within 1.17 times their covalent radii and 0.7 Å of both atoms' shortest: C–Ag 1.4 per nm² at 2.30 Å, Ta–Ga 4.2 per nm² at 2.74–2.86 Å, Ta–Te 9.9 per nm² at 2.76–3.03 Å, Ta–Ag 4.2 per nm² at 2.91–2.99 Å", "structure": {"cell_A": [[6.32, 0.0, 0.0], [-3.16, 11.237, 0.0], [0.0, 0.0, 48.0]], "symbols": "Te Ga Te Ga Te Ag Te Ag Te Ga Te Ga Te Ag Te Ag Te Ga Te Ga Te Ag Te Ag Te Ga Te Ga Te Ag Te Ag Te Ga Te Ga Te Ag Te Ag Te Ga Te Ga Te Ag Te Ag Te Ga Te Ga Te Ag Te Ag Ta C Ta Ta C Ta Ta C Ta Ta C Ta Ta C Ta Ta C Ta Ta C Ta Ta C Ta Ta C Ta Ta C Ta Ta C Ta Ta C Ta Ta C Ta Ta C Ta Ta C Ta Ta C Ta Ta C Ta Ta C Ta Ta C Ta Ta C Ta", "substrate_atoms": 56, "positions_from_the_learned_potential_A": [[4.62, 5.27, 6.8], [-0.51, 3.59, 8.13], [4.86, 1.16, 7.79], [2.79, 10.48, 9.11], [1.49, 8.27, 8.85], [3.33, 6.12, 9.08], [1.51, 3.96, 9.73], [3.23, 1.78, 9.99], [-1.46, 10.76, 10.59], [0.02, 8.57, 11.0], [-1.51, 6.49, 11.42], [0.02, 4.38, 11.86], [4.73, 2.35, 12.3], [0.0, 0.1, 12.71], [1.47, 9.2, 13.13], [3.16, 7.05, 13.56], [1.58, 4.82, 13.92], [3.16, 2.77, 14.41], [1.69, 0.63, 14.83], [-0.0, 9.72, 15.25], [-1.58, 7.67, 15.74], [0.0, 5.43, 16.1], [4.63, 3.29, 16.53], [0.0, 1.15, 16.95], [1.58, 10.15, 17.31], [3.16, 8.1, 17.8], [1.69, 5.96, 18.22], [3.16, 3.81, 18.65], [1.58, 1.77, 19.13], [0.0, 10.77, 19.5], [-1.69, 8.62, 19.92], [0.0, 6.48, 20.34], [4.74, 4.24, 20.71], [0.0, 2.19, 21.19], [4.85, 0.05, 21.62], [3.16, 9.15, 22.04], [1.58, 7.1, 22.53], [3.16, 4.86, 22.89], [1.47, 2.72, 23.31], [3.16, 0.57, 23.74], [-1.58, 9.57, 24.1], [-0.0, 7.53, 24.59], [-1.47, 5.38, 25.01], [-0.01, 3.22, 25.4], [4.86, 1.07, 25.82], [3.27, 10.05, 26.59], [1.22, 8.09, 26.91], [3.28, 6.28, 26.96], [1.81, 3.85, 27.24], [3.16, 1.67, 27.72], [-1.36, 10.93, 28.69], [0.61, 7.29, 29.58], [3.89, 7.27, 29.52], [0.47, 4.63, 29.41], [5.25, 1.9, 29.5], [1.19, 9.86, 29.19], [0.67, 3.49, 41.15], [-2.49, 10.55, 41.2], [5.41, 0.8, 40.89], [-2.49, 10.4, 38.9], [5.41, 0.68, 38.78], [0.67, 2.21, 38.6], [5.41, 0.45, 36.61], [0.67, 1.97, 36.42], [-0.91, 3.49, 36.24], [0.66, 1.73, 34.24], [-0.91, 3.27, 34.09], [2.25, 10.42, 33.9], [5.39, 3.15, 31.98], [3.81, 4.57, 31.7], [0.68, 0.4, 31.39], [2.25, 9.11, 41.15], [2.25, 4.93, 41.2], [0.67, 6.42, 40.89], [2.25, 4.78, 38.9], [0.67, 6.3, 38.78], [2.25, 7.82, 38.6], [0.67, 6.07, 36.61], [2.25, 7.59, 36.42], [0.67, 9.11, 36.24], [2.25, 7.36, 34.23], [0.67, 8.9, 34.07], [0.67, 4.8, 33.96], [0.67, 8.76, 31.94], [-0.91, 10.2, 31.72], [2.26, 6.03, 31.56], [3.83, 3.49, 41.15], [0.67, 10.55, 41.2], [2.25, 0.8, 40.89], [0.67, 10.4, 38.9], [2.25, 0.68, 38.78], [3.83, 2.21, 38.6], [2.25, 0.45, 36.61], [3.83, 1.97, 36.42], [2.25, 3.49, 36.24], [3.84, 1.73, 34.25], [2.25, 3.26, 34.07], [-0.93, 10.43, 33.91], [2.24, 3.09, 31.99], [0.69, 4.57, 31.76], [3.8, 0.44, 31.56], [-0.91, 9.11, 41.15], [-0.91, 4.93, 41.2], [3.83, 6.42, 40.89], [-0.91, 4.78, 38.9], [3.83, 6.3, 38.78], [-0.91, 7.82, 38.6], [3.83, 6.07, 36.61], [-0.91, 7.59, 36.42], [-2.49, 9.11, 36.24], [-0.92, 7.37, 34.24], [-2.5, 8.9, 34.07], [3.83, 4.79, 33.94], [3.82, 8.77, 31.94], [2.24, 10.23, 31.64], [-0.9, 6.03, 31.59]], "relaxed_positions_A": [[4.62, 5.27, 6.8], [-0.51, 3.59, 8.13], [4.86, 1.16, 7.79], [2.79, 10.48, 9.11], [1.49, 8.27, 8.85], [3.33, 6.12, 9.08], [1.51, 3.96, 9.73], [3.23, 1.78, 9.99], [-1.46, 10.76, 10.59], [0.02, 8.57, 11.0], [-1.51, 6.49, 11.42], [0.02, 4.38, 11.86], [4.73, 2.35, 12.3], [0.0, 0.1, 12.71], [1.47, 9.2, 13.13], [3.16, 7.05, 13.56], [1.58, 4.82, 13.92], [3.16, 2.77, 14.41], [1.69, 0.63, 14.83], [0.0, 9.72, 15.25], [-1.58, 7.67, 15.74], [0.0, 5.43, 16.1], [4.63, 3.29, 16.53], [0.0, 1.15, 16.95], [1.58, 10.15, 17.31], [3.16, 8.1, 17.8], [1.69, 5.96, 18.22], [3.16, 3.81, 18.65], [1.58, 1.77, 19.13], [0.0, 10.77, 19.5], [-1.69, 8.62, 19.92], [0.0, 6.48, 20.34], [4.74, 4.24, 20.71], [0.0, 2.19, 21.19], [4.85, 0.05, 21.62], [3.16, 9.15, 22.04], [1.58, 7.1, 22.53], [3.16, 4.86, 22.89], [1.47, 2.72, 23.31], [3.16, 0.57, 23.74], [-1.58, 9.57, 24.1], [0.0, 7.53, 24.59], [-1.47, 5.38, 25.01], [-0.02, 3.21, 25.43], [4.84, 1.06, 25.84], [3.27, 9.99, 26.54], [1.14, 8.13, 26.9], [3.21, 6.37, 26.89], [1.8, 3.88, 27.25], [3.09, 1.65, 27.73], [-1.45, 10.94, 28.7], [0.59, 7.27, 29.63], [3.88, 7.26, 29.53], [0.45, 4.57, 29.46], [5.2, 1.91, 29.51], [1.1, 9.86, 29.23], [0.68, 3.51, 41.16], [-2.48, 10.57, 41.2], [5.42, 0.82, 40.9], [-2.48, 10.42, 38.91], [5.42, 0.7, 38.79], [0.68, 2.23, 38.61], [5.42, 0.47, 36.62], [0.68, 1.99, 36.43], [-0.9, 3.52, 36.24], [0.68, 1.74, 34.26], [-0.9, 3.28, 34.1], [2.26, 10.45, 33.89], [5.42, 3.13, 31.98], [3.83, 4.54, 31.71], [0.72, 0.43, 31.42], [2.26, 9.13, 41.16], [2.26, 4.96, 41.2], [0.68, 6.44, 40.9], [2.26, 4.8, 38.91], [0.68, 6.32, 38.79], [2.26, 7.85, 38.61], [0.68, 6.09, 36.62], [2.26, 7.61, 36.43], [0.68, 9.13, 36.24], [2.25, 7.37, 34.25], [0.68, 8.91, 34.08], [0.69, 4.82, 33.95], [0.67, 8.74, 31.94], [-0.91, 10.18, 31.75], [2.29, 6.01, 31.55], [3.84, 3.51, 41.16], [0.68, 10.57, 41.2], [2.26, 0.82, 40.9], [0.68, 10.42, 38.91], [2.26, 0.7, 38.79], [3.84, 2.23, 38.61], [2.26, 0.47, 36.62], [3.84, 1.99, 36.43], [2.26, 3.52, 36.24], [3.85, 1.74, 34.27], [2.27, 3.29, 34.09], [-0.91, 10.45, 33.92], [2.26, 3.06, 32.0], [0.72, 4.54, 31.75], [3.77, 0.43, 31.55], [-0.9, 9.13, 41.16], [-0.9, 4.96, 41.2], [3.84, 6.44, 40.9], [-0.9, 4.8, 38.91], [3.84, 6.32, 38.79], [-0.9, 7.85, 38.61], [3.84, 6.09, 36.62], [-0.9, 7.61, 36.43], [-2.48, 9.13, 36.24], [-0.91, 7.37, 34.26], [-2.49, 8.91, 34.08], [3.85, 4.81, 33.93], [3.83, 8.75, 31.96], [2.27, 10.21, 31.64], [-0.87, 6.04, 31.59]], "largest_force_eV_per_A": 0.053}, "notes_on_the_results": {"warnings": ["The joined cell has rearranged, moving an atom of Ag in AgGaTe₂ by 2.8 Å, and another search could end elsewhere."]}, "run_times": ["structure search with the learned potential PET-MAD and D3 (116 atoms): 225 s on 16 vCPUs (AMD EPYC).", "r²SCAN+rVV10 potentials and edges of a bulk crystal in our DFT code (8 atoms): 8 s on 16 vCPUs (AMD EPYC).", "HSE06 band edges of a bulk crystal in our DFT code (8 atoms): 13 s on 16 vCPUs (AMD EPYC).", "r²SCAN+rVV10 relaxation of a slab in our DFT code, 5 runs (56 to 116 atoms): 93 to 852 s each on 16 vCPUs (AMD EPYC, Intel Xeon).", "r²SCAN+rVV10 single point of a slab in our DFT code, 2 runs (116 atoms): 290 to 665 s each on 60 vCPUs (Intel Xeon).", "r²SCAN+rVV10 single point of a slab in our DFT code, 3 runs (56 to 60 atoms): 88 to 284 s each on 16 vCPUs (Intel Xeon)."]}